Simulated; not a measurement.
{"formula": "LaMgIrIn3", "space_group": "Pmma", "property": "orbital make-up of the electronic states", "method": {"name": "r²SCAN, with Löwdin's projections of the states", "program": "our DFT code", "known_error": "In our tests on 61 crystals, our DFT code and VASP agreed within 0.05 eV on a centre and 1 point on a share nine times in ten, but another choice of orbitals often changes a share by 10 to 60% of itself, and typically moves a centre by 0.1 eV, or by 0.3 for an early metal's d and 0.7 for a metal's p."}, "notes": ["Our DFT code projects the states on free atoms' orbitals, made orthogonal by Löwdin's method, and our own script averages over energy, so counts and shares are approximate.", "A shell's centre is the mean energy of the middle 80% of its filled states, over all its element's atoms, and its marks are the means around their 10% and 90% points. Its count includes its share of the bonds, so a formally empty shell has one too.", "Energies are from the Fermi level, and states are counted down to −12 eV, or −17 for La 5d, In 5s and In 5p. A shell may have gaps between its marks, so its centre is a mean and needn't be a level. Weight in a distant band can pull a mark far out, and the centre too.", "Densities of states are of both spins, and are converged to about 5%, except beside narrow peaks and in dips. Those at the Fermi level are averaged over about 0.1 eV, so beside a steep edge they take in its tail.", "The rest of the states lies in shells that aren't named, such as most elements' outer s, or in no orbital, as between the atoms. Most metals' empty p shells aren't projected on, so their neighbours' counts and shares take in part of that weight.", "The d shell of La is wide enough to take in part of the neighbours' states, so its weight in the filled states and at the Fermi level can be too high.", "The f shell of La is empty in the free atom, so its count is mixed in from other states, and its weight in the filled states and at the Fermi level depends much on the projection.", "These states are calculated without spin–orbit coupling, which would split In 5p and Ir 5d."], "structure": {"cell": {"a": 8.396, "b": 4.392, "c": 7.473}, "sites": [["La", "2e", 0.25, 0, 0.3962], ["Mg", "2a", 0, 0, 0], ["Ir", "2e", 0.25, 0, 0.7918], ["In", "2f", 0.25, 0.5, 0.0505], ["In", "4j", 0.0582, 0.5, 0.6967]], "relaxed_in": "r²SCAN", "starting_structure": "a guess, made by putting other elements into another crystal's structure, and relaxing or resizing it with learned potentials"}, "values": {"filled_shells": {"La 5d": {"electrons_per_atom": 2.2, "centre_eV": -2.2, "lower_mark_eV": -5.7, "upper_mark_eV": -0.3}, "La 4f": {"electrons_per_atom": 0.2, "centre_eV": -1.28, "lower_mark_eV": -3.5, "upper_mark_eV": -0.2}, "Ir 5d": {"electrons_per_atom": 8.2, "centre_eV": -2.38, "lower_mark_eV": -3.8, "upper_mark_eV": -1.1}, "In 5s": {"electrons_per_atom": 1.1, "centre_eV": -5.71, "lower_mark_eV": -8.3, "upper_mark_eV": -2.3}, "In 5p": {"electrons_per_atom": 2.3, "centre_eV": -2.68, "lower_mark_eV": -6.5, "upper_mark_eV": -0.4}}, "states_at_the_fermi_level_per_eV_per_atom": 0.41, "mean_states_per_eV_per_atom_in_ranges_from_the_fermi_level": {"−1.5 to 0 eV": 0.56, "−0.3 to 0 eV": 0.53, "0 to 0.3 eV": 0.28, "0 to 1.5 eV": 0.37}, "shares_at_the_fermi_level_percent": {"In 5p": 46, "La 5d": 24, "Ir 5d": 15, "La 4f": 3, "In 5s": 3, "the rest": 8}, "states_at_the_fermi_level_per_eV_per_atom_of_its_element": {"La 5d": 0.6, "La 4f": 0.087, "Ir 5d": 0.38, "In 5s": 0.025, "In 5p": 0.38}}, "ground_state": {"method": "r²SCAN", "program": "our DFT code", "energy_above_hull_meV_per_atom": 0, "magnetic_order": "none"}, "notes_on_the_results": {"notes": ["Within 1.5 eV of the Fermi level the density of states, per eV and atom and averaged over about 0.1 eV, is highest (0.88) at +1.25 eV. Within 1.5 eV of the Fermi level it is lowest (0.094) at +0.80 eV."]}, "run_times": {"this_property": ["Our DFT code, r²SCAN single point with density of states (12 atoms, 200 k-points, 1,080-point k-mesh for the density of states): 35 s on 16 vCPUs (AMD EPYC)."]}}